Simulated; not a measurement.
{"series": "On Fe(110) with an adatom, one Fe atom takes 2 Cl and then 2 of a neutral base", "what_changes": "the ligand", "about": "These values are gathered from the members' own records, and the series may have further members that aren't given here. A pair of members is compared in the methods that have both. The methods disagree on it if two put it in opposite orders, each by more than any stated margin, and it's otherwise too close to tell if one is within that margin. Signs are counted likewise. A percentage is null where the mean size is within the margin. Agreement between methods doesn't show that they're right.", "quantities": [{"quantity": "the energy of the whole removal from this site, in eV", "methods_and_checks": ["A model of a step in thermal atomic layer etching. Materials and reagents are varied systematically, so this pair needn't be a known or workable etch. Each value is the energy of its equation's right side less the left, so a large positive one is a very unfavourable step. What isn't in square brackets is a gas. Each gas is the one written molecule, though some would condense or form dimers, as those of Al and Ga do strongly. Plane-wave PAW DFT, with no zero-point terms. Learned potentials proposed the structures, r²SCAN+rVV10 converged them, and any other method is a single point on those. RPBE has no dispersion term, so can put a state that dispersion binds, as it does a large adsorbed molecule, far too high. This sort of step hasn't been checked against measurements on surfaces."], "members": [{"member": "CO", "note": "[surface] + 2 HCl + 2 CO → [flat surface] + FeCl₂(CO)₂ + H₂. No carbonyl was checked against measurements, and these methods may all bind CO far too strongly. The hybrids bind two CO to gaseous CoCl₂, NiCl₂ and CuCl 24 to 59% more weakly than r²SCAN+rVV10 does. Its own record lists a doubt.", "r²SCAN+rVV10": -1.83, "rev-vdW-DF2": -1.68, "RPBE": -1.58}, {"member": "NH₃", "note": "[surface] + 2 HCl + 2 NH₃ → [flat surface] + FeCl₂(NH₃)₂ + H₂.", "r²SCAN+rVV10": -2.18, "rev-vdW-DF2": -1.75, "RPBE": -1.69}, {"member": "N₂H₄", "note": "[surface] + 2 HCl + 2 N₂H₄ → [flat surface] + FeCl₂(N₂H₄)₂ + H₂.", "r²SCAN+rVV10": -2.54, "rev-vdW-DF2": -2.09, "RPBE": -1.79}, {"member": "PMe₃", "note": "[surface] + 2 HCl + 2 PMe₃ → [flat surface] + FeCl₂(PMe₃)₂ + H₂. Its own record lists a doubt.", "r²SCAN+rVV10": -2.8, "rev-vdW-DF2": -2.43, "RPBE": -2.08}, {"member": "py", "note": "[surface] + 2 HCl + 2 pyridine → [flat surface] + FeCl₂(py)₂ + H₂.", "r²SCAN+rVV10": -2.64, "rev-vdW-DF2": -2.26, "RPBE": -1.88}], "agreement": {"margin": 0.03, "all methods but RPBE": {"on_each_member's_sign": {"agree": 5, "disagree": 0}, "on_each_pair's_order": {"agree": 10, "disagree": 0}}, "all methods": {"on_each_member's_sign": {"agree": 5, "disagree": 0}, "on_each_pair's_order": {"agree": 10, "disagree": 0}}, "rev-vdW-DF2 against r²SCAN+rVV10": {"on_each_member's_sign": {"agree": 5, "disagree": 0}, "on_each_pair's_order": {"agree": 10, "disagree": 0}, "mean_difference": 0.356, "mean_absolute_difference_as_percent_of_the_mean_size": 14.8, "mean_absolute_difference_in_changes_between_members_as_percent_of_their_mean_size": 27.5}, "RPBE against r²SCAN+rVV10": {"on_each_member's_sign": {"agree": 5, "disagree": 0}, "on_each_pair's_order": {"agree": 10, "disagree": 0}, "mean_difference": 0.594, "mean_absolute_difference_as_percent_of_the_mean_size": 24.8, "mean_absolute_difference_in_changes_between_members_as_percent_of_their_mean_size": 53.3}}}, {"quantity": "the energy of the whole removal from the bulk crystal, in eV", "methods_and_checks": ["A model of a step in thermal atomic layer etching. Materials and reagents are varied systematically, so this pair needn't be a known or workable etch. Each value is the energy of its equation's right side less the left, so a large positive one is a very unfavourable step. What isn't in square brackets is a gas. Each gas is the one written molecule, though some would condense or form dimers, as those of Al and Ga do strongly. Plane-wave PAW DFT, with no zero-point terms. Learned potentials proposed the structures, r²SCAN+rVV10 converged them, and any other method is a single point on those. RPBE has no dispersion term, so can put a state that dispersion binds, as it does a large adsorbed molecule, far too high. This sort of step hasn't been checked against measurements on surfaces."], "members": [{"member": "CO", "note": "[Fe's share of the crystal] + 2 HCl + 2 CO → FeCl₂(CO)₂ + H₂. No carbonyl was checked against measurements, and these methods may all bind CO far too strongly. The hybrids bind two CO to gaseous CoCl₂, NiCl₂ and CuCl 24 to 59% more weakly than r²SCAN+rVV10 does. Its own record lists a doubt.", "r²SCAN+rVV10": -1.25, "rev-vdW-DF2": -0.84, "RPBE": -0.9}, {"member": "NH₃", "note": "[Fe's share of the crystal] + 2 HCl + 2 NH₃ → FeCl₂(NH₃)₂ + H₂.", "r²SCAN+rVV10": -1.59, "rev-vdW-DF2": -0.91, "RPBE": -1.0}, {"member": "N₂H₄", "note": "[Fe's share of the crystal] + 2 HCl + 2 N₂H₄ → FeCl₂(N₂H₄)₂ + H₂.", "r²SCAN+rVV10": -1.96, "rev-vdW-DF2": -1.25, "RPBE": -1.11}, {"member": "PMe₃", "note": "[Fe's share of the crystal] + 2 HCl + 2 PMe₃ → FeCl₂(PMe₃)₂ + H₂. Its own record lists a doubt.", "r²SCAN+rVV10": -2.21, "rev-vdW-DF2": -1.59, "RPBE": -1.4}, {"member": "py", "note": "[Fe's share of the crystal] + 2 HCl + 2 pyridine → FeCl₂(py)₂ + H₂.", "r²SCAN+rVV10": -2.05, "rev-vdW-DF2": -1.42, "RPBE": -1.2}], "agreement": {"margin": 0.03, "all methods but RPBE": {"on_each_member's_sign": {"agree": 5, "disagree": 0}, "on_each_pair's_order": {"agree": 10, "disagree": 0}}, "all methods": {"on_each_member's_sign": {"agree": 5, "disagree": 0}, "on_each_pair's_order": {"agree": 10, "disagree": 0}}, "rev-vdW-DF2 against r²SCAN+rVV10": {"on_each_member's_sign": {"agree": 5, "disagree": 0}, "on_each_pair's_order": {"agree": 10, "disagree": 0}, "mean_difference": 0.61, "mean_absolute_difference_as_percent_of_the_mean_size": 33.7, "mean_absolute_difference_in_changes_between_members_as_percent_of_their_mean_size": 27.7}, "RPBE against r²SCAN+rVV10": {"on_each_member's_sign": {"agree": 5, "disagree": 0}, "on_each_pair's_order": {"agree": 10, "disagree": 0}, "mean_difference": 0.69, "mean_absolute_difference_as_percent_of_the_mean_size": 38.1, "mean_absolute_difference_in_changes_between_members_as_percent_of_their_mean_size": 52.9}}}]}